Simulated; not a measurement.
{"film": "amorphous In–Ga–Sn oxide (In:Ga:Sn = 4:1:1)", "defect": "one H in an oxygen vacancy", "series": "Single H atoms in oxygen vacancies in amorphous In–Ga–Sn oxide (In:Ga:Sn = 4:1:1), from site to site", "method": "Plane-wave PAW DFT in our DFT code, at the one k-point (¼, ¼, ¼) and at the film's own fixed lattice. r²SCAN found the structures, with the middle of a smooth cutoff at 330 eV in the searches and then at 540 eV. HSE06, DD-PBE0 and HISS are single points at those structures, at 510 eV. DD-PBE0 has 1/ε∞ = 0.254 of exact exchange, by the film's calculated ε∞, and HISS is a double range-separated hybrid. An even number of electrons was relaxed without spin, and then tested for a lower magnetic state in r²SCAN, but in the hybrids only at saddles with a narrow gap. \"HSE06, relaxed\" is no single point, but has each structure converged again in HSE06. At each charge DFT relaxed starting structures about the site, and for a full shell that stayed there a learned potential proposed more. The lowest form at the site was taken, which needn't be the lowest in the cell. Where hops were searched, it then settled, step by step, into any lower minimum that it reaches with its electrons kept, either over less than 0.2 eV or, if that minimum is no hop away, by a way no higher than its lowest hop. Values are for the settled form unless they say otherwise. Only forms with the H on metal were searched, and a hydroxyl beside trapped electrons may lie lower, as one did by 1.1 eV in r²SCAN in a cell of amorphous SnO₂. Further electrons count as the defect's if a metal within 4.2 Å of the H has a good share of them, so their trap may be a new bond beside it. Some starts at −1 moved metals, an O or the H by 1 to 3 Å to make room for one, and how fast such a form arises is unknown. The learned potential followed up only the first round of those starts, and only where that gave a new or lower form. A hop moves an O or H by over 1.5 Å to another site, or changes what an H is bonded to. It keeps any trapped electrons at every minimum and saddle on its way, and in r²SCAN has a barrier back of at least 0.15 eV. Its barrier is r²SCAN's highest saddle over the start, with no zero-point energy or correction for images. Where it has several, those within 0.1 eV of that one were tested too, and some lower ones, as where its prefactor is large. Its rate adds the waiting time over any of them that lengthens the wait by a quarter or more in some method. An untested one may still be the slowest. A rate is along that one way, and counts no time in any minimum but the start. A hop's end may fall further. A single hop may be undone, so these aren't the activation energies of diffusion. Climbing-image nudged elastic bands (NEBs) ran towards the likeliest neighbouring minima. A saddle was sought at each hump, and any that converged was relaxed down both sides, until saddles, or NEBs with no hump, joined the two ends, or a few rounds had run. The lowest hops found are given, with each sort of end in turn. Rates are from harmonic transition-state theory with quantum modes and no thermal expansion, times Skodje and Truhlar's tunnelling factor for a parabolic barrier. A prefactor is one saddle's rate divided by exp(−barrier/kT), so it includes the zero-point energy, which the barrier leaves out. Every method's rate has r²SCAN's prefactor, in which any other mode within 15 cm⁻¹ of zero counts as 15. The modes are the whole cell's, at the lower cutoff. Structures and charges are r²SCAN's. A metal counts as bonded to O and to H within 2.65 and 2.45 Å for In, 2.35 and 2.2 Å for Ga and 2.6 and 2.35 Å for Sn. A bond to O is broken or made if it passes that by 0.15 Å on both sides. Coordinates are in Å from the O, the vacant site, the H or the middle of two H.", "film's_making": "The film is modelled by 6 cubic and periodic cells of 155 atoms, with no surface and no hydrogen of their own. They're fully oxidised (In at +3, Ga at +3, Sn at +4), so no cation dopes them, and they have no carriers. A learned potential cooled each from a melt, at 30 K/ps from 1,900 to 700 K, at no pressure. Its cations began mixed at random, and cells so small can't show whether they would separate. r²SCAN relaxed the cells to zero pressure, though a cube keeps a shear stress, mostly of 1 to 2 GPa, and aged them: it put a vacancy (neutral, and +2) or a proton at each O, or a hydride beside each metal atom, relaxed, undid that and relaxed again, and kept forms that were over 0.04 eV lower with no O–O or metal–metal bond. A wider search can still find lower ones. A sputtered or ALD film isn't made so, and its structure may differ.", "known_errors": "A random sample of defects was repeated, across some tens of amorphous oxides of In or Sn with various other cations. At the same structures, 55 r²SCAN barriers differed in VASP by 0.04 eV (root mean square; 5% of their mean). Against the RPA at the same structures, 227 barriers differed by 14% of their mean in r²SCAN, 8% in HSE06, 7% in DD-PBE0 and 18% in HISS (root mean squares). On average r²SCAN's were 7% lower, and HISS's 7% higher. The following tests are of the same methods in amorphous In–Ga–Zn oxides, and not in this film. At 34 sites r²SCAN's search was repeated with twice the effort and another seed. Of their 50 lowest barriers, 37 stayed within 0.05 eV. The rest moved by a median of 24%, and three several-fold, mostly as the defect began in another form. At the full cutoff and with opposite finite differences, 12 hops' r²SCAN prefactors moved by 0.08 of a decade (root mean square; 20%), but the harmonic approximation itself wasn't tested. Converged again in cells eight times as large, in r²SCAN at the lower cutoff, 61 barriers moved by 0.10 eV (root mean square; 12% of their mean), and most where the defect rearranges the film widely. Nine more had saddles whose filled level lay over r²SCAN's conduction edge or within 0.3 eV of it, and at least four of those ionised. Even with their electrons kept at the defect, the nine fell by 25% on average (17% in HSE06 at those structures), and two by over 75%.", "lab_check": "Nothing that this method gives for defects in this film has been checked against measurements. Against six measured amorphous oxides with Sn or Mg, HSE06's gaps were on average 31% too narrow, and HISS's and DD-PBE0's 12 and 15% off (root mean squares). What follows is of the same method in oxides of In, Ga and Zn alone. We found no measured barrier or rate that is known to be this defect's, so these values are unchecked. Models of films' anneals and transistors' drift that were built on like calculations have missed their tests against measurements.", "cell": {"atoms": "In40 Ga10 Sn10 O95", "side_Å": 12.5, "film's_density_g/cm³": 6.61}, "site": "cell 3, site 149 (In3Sn), an O that was chosen at random, apart from its cell's others", "charges": [{"charge": "+1", "start": {"vacant_O_site_in_the_perfect_film": {"its_metals_(and_how_many_O_each_has)": "In at 2.08 Å (5 O), In at 2.09 Å (6 O), In at 2.16 Å (6 O), Sn at 2.50 Å (7 O)", "Bader_charge_e": -1.26, "electron's_potential_energy_over_the_mean_at_O_eV": -0.28}, "hydrogen_is": "H on metal", "hydrogen": [{"nearest_O_Å": 2.712, "its_metals": "In at 1.87 Å (5 O), In at 1.97 Å (5 O)", "Bader_charge_e": -0.46}]}, "search": "60 relaxations at neighbouring places, 55 NEBs and 67 saddles", "hops": [{"hop": "from H on metal to a hydroxyl", "saddles_on_the_way": 2, "H_moves_Å": [2.35], "film's_change": {"furthest_move": "In by 1.08 Å", "move_over_0.5_Å": "2 In and 1 O", "bonds_broken": "3 In–O and 1 Sn–O", "bonds_made": "2 In–O"}, "saddle": {"its_unstable_mode_moves_most": "H", "hydrogen": [{"nearest_O_Å": 1.602, "its_metals": "In at 1.83 Å (4 O), In at 2.29 Å (5 O)", "Bader_charge_e": -0.13}], "atoms_within_3.5_Å_of_the_moving_H_xyz": "H 0.00 0.00 0.00; O 1.37 -0.46 0.69; In -0.74 -1.10 -1.26; In -0.85 2.12 0.19; O -0.55 1.39 2.20; O 1.31 2.42 0.38; Sn 1.73 1.12 1.88; O 0.53 -2.79 -0.84; O 1.67 1.42 -2.09; O -1.98 -2.31 0.19; In -2.19 -1.26 2.03; O 0.93 -1.22 -2.88; In 2.15 -2.41 0.74", "imaginary_wavenumber_cm⁻¹": 1079}, "end": {"hydrogen_is": "a hydroxyl", "hydrogen": [{"nearest_O_Å": 0.969, "next_O_Å": 2.38, "between_those_O_Å": 2.8, "nearest_O's_metals": "Sn at 2.07 Å (6 O), In at 2.15 Å (6 O)", "Bader_charge_e": 0.53}], "trapped_electrons": {"of_the_highest_filled_level": "In with 3 O has 25% (and gains 0.88 e), In with 5 O has 9% (and gains 0.27 e)", "closest_of_those_metals": "In–In at 3.18 Å, against 3.73 in the perfect film"}}, "end_over_the_start_eV": {"r²SCAN": -0.44, "HSE06": -0.58, "DD-PBE0": -0.57, "HISS": -0.45}, "barrier_eV": {"r²SCAN": 0.97, "HSE06": 0.96, "DD-PBE0": 0.97, "HISS": 1.13, "HSE06, relaxed": 0.95}, "barrier's_range_across_methods": {"eV": 0.19, "percent_of_their_mean": 19}, "zero-point_change_eV": -0.03, "rates": {"100 °C": {"prefactor_THz": 27.0, "log10_of_the_rate_per_second": {"r²SCAN": 0.4, "HSE06": 0.5, "DD-PBE0": 0.3, "HISS": -1.9, "HSE06, relaxed": 0.6}, "range_in_decades": 2.5, "H's_rate_over_D's": 2.6}, "250 °C": {"prefactor_THz": 15.0, "log10_of_the_rate_per_second": {"r²SCAN": 3.9, "HSE06": 4.0, "DD-PBE0": 3.8, "HISS": 2.3, "HSE06, relaxed": 4.1}, "range_in_decades": 1.8, "H's_rate_over_D's": 1.8}, "400 °C": {"prefactor_THz": 12.0, "log10_of_the_rate_per_second": {"r²SCAN": 5.8, "HSE06": 5.9, "DD-PBE0": 5.8, "HISS": 4.6, "HSE06, relaxed": 6.0}, "range_in_decades": 1.4, "H's_rate_over_D's": 1.6}}, "notes": ["At the end, relaxing in HSE06 led to another structure, with a move of 0.7 Å, so that has no value."]}, {"hop": "from H on metal to a hydroxyl", "saddles_on_the_way": 3, "H_moves_Å": [1.96], "film's_change": {"furthest_move": "O by 1.08 Å", "move_over_0.5_Å": "3 O", "bonds_broken": "2 In–O, 1 Ga–O and 1 Sn–O", "bonds_made": "1 In–O and 1 Ga–O"}, "saddle": {"its_unstable_mode_moves_most": "H", "hydrogen": [{"nearest_O_Å": 1.509, "its_metals": "In at 1.99 Å (4 O), In at 2.31 Å (5 O)", "Bader_charge_e": -0.1}], "atoms_within_3.5_Å_of_the_moving_H_xyz": "H 0.00 0.00 0.00; O -1.29 0.42 -0.66; In 1.20 -1.59 -0.11; In 0.98 1.64 1.30; O 0.70 2.40 -0.68; Sn -2.40 0.14 1.10; O -1.41 1.95 1.37; O 0.03 -2.11 -1.84; In -1.68 -0.96 -2.22; O -2.48 -1.75 0.24; In -1.44 2.60 -0.79; O -0.09 -2.74 1.47; O 0.90 0.11 -3.00; In 0.40 -1.22 2.91; O -1.60 -0.42 2.92; In 2.07 1.63 -2.19", "imaginary_wavenumber_cm⁻¹": 1194}, "end": {"hydrogen_is": "a hydroxyl", "hydrogen": [{"nearest_O_Å": 0.977, "next_O_Å": 1.85, "between_those_O_Å": 2.62, "nearest_O's_metals": "In at 2.11 Å (5 O), Sn at 2.24 Å (6 O), In at 2.28 Å (6 O)", "Bader_charge_e": 0.6}], "trapped_electrons": {"of_the_highest_filled_level": "In with 4 O has 19% (and gains 0.65 e), In with 5 O has 9% (and gains 0.29 e), In with 5 O has 6% (and gains 0.17 e)", "closest_of_those_metals": "In–In at 2.99 Å, against 3.13 in the perfect film"}}, "end_over_the_start_eV": {"r²SCAN": -0.22, "HSE06": -0.35, "DD-PBE0": -0.34, "HISS": -0.17, "HSE06, relaxed": -0.39}, "barrier_eV": {"r²SCAN": 1.0, "HSE06": 1.03, "DD-PBE0": 1.04, "HISS": 1.3, "HSE06, relaxed": 0.98}, "barrier's_range_across_methods": {"eV": 0.32, "percent_of_their_mean": 30}, "zero-point_change_eV": -0.08, "rates": {"100 °C": {"prefactor_THz": 450.0, "log10_of_the_rate_per_second": {"r²SCAN": 1.1, "HSE06": 0.8, "DD-PBE0": 0.6, "HISS": -2.9, "HSE06, relaxed": 1.4}, "range_in_decades": 4.4, "H's_rate_over_D's": 3.2}, "250 °C": {"prefactor_THz": 170.0, "log10_of_the_rate_per_second": {"r²SCAN": 4.6, "HSE06": 4.3, "DD-PBE0": 4.2, "HISS": 1.7, "HSE06, relaxed": 4.8}, "range_in_decades": 3.1, "H's_rate_over_D's": 2.0}, "400 °C": {"prefactor_THz": 110.0, "log10_of_the_rate_per_second": {"r²SCAN": 6.6, "HSE06": 6.4, "DD-PBE0": 6.2, "HISS": 4.3, "HSE06, relaxed": 6.7}, "range_in_decades": 2.4, "H's_rate_over_D's": 1.7}}}, {"hop": "from H on metal to a hydroxyl", "saddles_on_the_way": 1, "H_moves_Å": [2.4], "film's_change": {"furthest_move": "O by 0.48 Å", "bonds_broken": "1 In–O"}, "saddle": {"its_unstable_mode_moves_most": "H", "hydrogen": [{"nearest_O_Å": 1.484, "its_metals": "In at 1.97 Å (4 O), In at 2.19 Å (5 O)", "Bader_charge_e": -0.05}], "atoms_within_3.5_Å_of_the_moving_H_xyz": "H 0.00 0.00 0.00; O -0.03 1.42 -0.44; In 0.55 -1.89 0.12; In 0.34 1.39 1.65; In 1.55 1.26 -1.99; O 0.33 -0.19 -2.85; O -0.65 -2.36 -1.60; O -2.01 1.57 1.51; O 2.90 0.44 -0.65; O -2.92 0.42 -0.78; In -1.99 2.31 -0.66; O 2.15 -2.13 -1.48; In -2.43 -1.32 -1.92; O 2.46 1.43 1.82; Sn -3.18 -0.11 1.29; O 2.04 -1.53 2.35; In -0.21 -1.57 3.12", "imaginary_wavenumber_cm⁻¹": 1166}, "end": {"hydrogen_is": "a hydroxyl", "hydrogen": [{"nearest_O_Å": 0.978, "next_O_Å": 2.0, "between_those_O_Å": 2.76, "nearest_O's_metals": "In at 2.22 Å (5 O), In at 2.23 Å (5 O), In at 2.42 Å (6 O)", "Bader_charge_e": 0.58}], "trapped_electrons": {"of_the_highest_filled_level": "In with 5 O has 19% (and gains 0.61 e), In with 5 O has 13% (and gains 0.36 e)", "closest_of_those_metals": "In–In at 3.25 Å, against 3.73 in the perfect film"}}, "end_over_the_start_eV": {"r²SCAN": -0.25, "HSE06": -0.35, "DD-PBE0": -0.34, "HISS": -0.16, "HSE06, relaxed": -0.34}, "barrier_eV": {"r²SCAN": 1.12, "HSE06": 1.12, "DD-PBE0": 1.13, "HISS": 1.33, "HSE06, relaxed": 1.12}, "barrier's_range_across_methods": {"eV": 0.21, "percent_of_their_mean": 18}, "zero-point_change_eV": -0.06, "rates": {"100 °C": {"prefactor_THz": 130.0, "log10_of_the_rate_per_second": {"r²SCAN": -1.0, "HSE06": -1.0, "DD-PBE0": -1.2, "HISS": -3.8, "HSE06, relaxed": -1.0}, "range_in_decades": 2.8, "H's_rate_over_D's": 3.1}, "250 °C": {"prefactor_THz": 54.0, "log10_of_the_rate_per_second": {"r²SCAN": 3.0, "HSE06": 3.0, "DD-PBE0": 2.8, "HISS": 1.0, "HSE06, relaxed": 2.9}, "range_in_decades": 2.0, "H's_rate_over_D's": 2.0}, "400 °C": {"prefactor_THz": 39.0, "log10_of_the_rate_per_second": {"r²SCAN": 5.2, "HSE06": 5.2, "DD-PBE0": 5.1, "HISS": 3.7, "HSE06, relaxed": 5.2}, "range_in_decades": 1.6, "H's_rate_over_D's": 1.7}}}]}], "note_on_the_runs": "A run of rough relaxations has up to four, with the time of all and the steps of the longest.", "run_times": ["rough r²SCAN relaxations of a search, in our DFT code, 23 runs (155 atoms): 431 to 1,003 s each on 4 vCPUs (AMD EPYC, Intel Xeon).", "rough r²SCAN bands, with their saddles and descents, in our DFT code, 55 runs (155 atoms): 218 to 8,834 s each on 4 vCPUs (AMD EPYC, Intel Xeon).", "r²SCAN saddle search and single point, in our DFT code, 3 runs (155 atoms): 263 to 284 s each on 8 vCPUs (AMD EPYC).", "single points in HSE06, DD-PBE0, HISS, with the search for lower states, in our DFT code, 6 runs (155 atoms): 38 to 50 s each on one H100.", "HSE06 saddle search and single point, in our DFT code, 3 runs (155 atoms): 30 to 42 s each on one H100.", "r²SCAN relaxation and single point, in our DFT code, 3 runs (155 atoms): 303 to 344 s each on 8 vCPUs (Intel Xeon).", "HSE06 relaxation and single point, in our DFT code, 3 runs (155 atoms): 24 to 30 s each on one H100.", "the whole cell's rough r²SCAN force constants, by finite differences, in our DFT code, 4 runs (155 atoms): 164 to 173 s each on one H100."]}